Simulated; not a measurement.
{"film": "amorphous Ga–Sn–Zn oxide (Ga:Sn:Zn = 1:2:4)", "atoms_in_a_cell": {"Ga": 10, "Sn": 20, "Zn": 40, "O": 95}, "method": "Plane-wave PAW calculations in our DFT code, on periodic amorphous cells of 52 to 72 metal atoms, which a learned potential quenched and r²SCAN relaxed. The other methods are single points there, and the nuclei are at rest. DD-PBE0 has 1/ε∞ of exact exchange, and HISS is a double range-separated hybrid. DD-RSH-CAM has Thomas and Fermi's range here, counting any filled outer d shells, which isn't fitted to ε(q) as the published method's is. In the gaps that share is 0.275 and that range 1.29 Å⁻¹, while for ε∞ DD-PBE0's share is 1.11 over r²SCAN's ε∞ of the cell. The structures are from the one k-point (¼, ¼, ¼), and the levels and masses from a 2×2×2 mesh that includes Γ. Permittivities are by perturbation theory, with the field on a shifted 2×2×2 mesh in r²SCAN, and at that one k-point in DD-PBE0, which lowered a hybrid's ε∞ by 1% in a cell of InGaZnO₄. The middle of the smooth cutoff is at 540 eV, or 510 in the hybrids and 570 in TASK, and the ageing's trials were at 330.", "film's_making": "The film is modelled by 6 cubic and periodic cells of 165 atoms, with no surface and no hydrogen of their own. They're fully oxidised (Ga at +3, Sn at +4, Zn at +2), so no cation dopes them, and they have no carriers. A learned potential cooled each from a melt, at 30 K/ps from 1,900 to 700 K, at no pressure. Its cations began mixed at random, and cells so small can't show whether they would separate. r²SCAN relaxed the cells to zero pressure, though a cube keeps a shear stress, mostly of 1 to 2 GPa, and aged them: it put a vacancy (neutral, and +2) or a proton at each O, or a hydride beside each metal atom, relaxed, undid that and relaxed again, and kept forms that were over 0.04 eV lower with no O–O or metal–metal bond. A wider search can still find lower ones. A sputtered or ALD film isn't made so, and its structure may differ.", "definitions": "The gap is from the highest filled level to the lowest empty one. The former is a localised tail state, so it isn't a Tauc gap. An edge's zero is the electrostatic potential within 0.5 Å of the O nuclei, less the free atom's, as a mean. It depends on the PAW datasets, so only changes between films in one method mean anything. Those aren't band offsets, since the zero moves with O's neighbours, as a core level does. The mass is the mean of three at the conduction band's minimum, with no carriers. The ions' part is harmonic and at fixed strain, and one soft mode can raise it greatly, so a film's is its cells' median. A metal atom is bonded to each O within 2.4 Å for Ga, 2.6 Å for Sn and 2.5 Å for Zn. The number of atoms that a state is spread over is the inverse of the sum of their shares' squares. Bragg strength is the mean of the three largest |⟨exp(ik·r)⟩|², and crystal-like atoms are counted by Steinhardt's q₆, each for the more ordered of the cations and the anions. A cell that passed 0.35 or 25% was dropped.", "known_errors": "The following tests are of the same methods in amorphous In–Ga–Zn oxides, and not in this film. In one cell of InGaZnO₄, Γ alone gave gaps within 0.05 eV (1.1%) of this mesh's in r²SCAN, TASK, HSE06, PBE0, DD-RSH-CAM and G₀W₀, and finer meshes raised r²SCAN's ε∞ by 0.4%. G₀W₀'s gap there, at Γ, was 21% wider from HSE06 than from r²SCAN. Before any ageing, eight cells of InGaZnO₄ that were three times as large had mean gaps at Γ 11 ± 4% narrower in r²SCAN and 7 ± 2% in HSE06 than eight of 168 atoms (with standard errors). So the gap isn't converged in size, probably since a larger cell holds a deeper tail state. In r²SCAN those cells were 1.3 ± 0.8% denser, and their mean bonds 0.1 to 0.2% longer. For ten cells drawn at random across the films, r²SCAN in VASP (at 600 eV, with its own PAW datasets) gave gaps at Γ 1.2 to 2.7% narrower than our DFT code's, and pressures of 0.8 to 1.1 GPa, which our DFT code's stiffnesses turn into 0.8 to 1.2% more volume. With harder datasets, at 750 eV and Γ alone, one of them had −0.6 GPa.", "lab_check": "Measured amorphous oxides with Sn, Si or Mg were compared with the nearest of our films, or with a mean of two. Films with W, Al, Hf or any other added cation weren't checked, nor were any masses, edges or permittivities. Four densities, of In–Si and In–Sn oxides, were 7.2% off in r²SCAN (root mean square), and their changes by 60% of the measured ones, which misses our bars of 5 and 50%. In–Si's three were 5 to 9% too high and In–Sn's 4% too low, but they were measured in different ways. With no bar set, ours were 16 and 21% denser than an ALD Sn–Zn oxide and SnO₂ from solution. The peaks of nine In–O, Sn–O and Zn–O bond lengths were 0.8% off (root mean square), within our bar of 2%. Against six measured gaps of oxides with Sn or Mg, HSE06's were 17 to 45% too narrow (31% on average), which misses our bar of 15%, r²SCAN's 63% and TASK's 36%, while DD-RSH-CAM's were on average 18% too wide. HISS's and DD-PBE0's were 12 and 15% off, either way (root mean squares). No method gave the changes from film to film better than guessing none, though the papers' ways of reading a gap differ by about as much as their films do. A measured gap is an extrapolated onset, which leaves out the tail states that set these.", "cell": 3, "structure_in_r²SCAN": {"cube's_side_Å": 12.7109, "positions_Å": ["Ga 2.374 2.845 3.348", "Ga 3.364 9.244 0.412", "Ga 6.393 1.201 10.213", "Ga 7.831 9.433 6.688", "Ga 1.878 11.040 11.162", "Ga 2.428 0.197 1.054", "Ga 5.747 9.837 10.958", "Ga 10.099 10.186 1.458", "Ga 10.744 5.684 9.400", "Ga 9.906 4.969 2.623", "Sn 7.271 3.368 2.559", "Sn 8.000 6.554 7.706", "Sn 5.663 10.976 1.535", "Sn 8.419 11.870 11.668", "Sn 8.478 1.503 6.533", "Sn 6.116 4.520 9.565", "Sn 4.902 1.730 7.639", "Sn 2.491 6.407 4.384", "Sn 0.227 4.996 1.757", "Sn 2.247 11.681 6.110", "Sn 2.527 4.864 10.446", "Sn 10.006 11.543 8.212", "Sn 5.219 7.868 2.424", "Sn 2.246 8.585 6.651", "Sn 4.577 3.949 5.025", "Sn 0.339 10.165 1.365", "Sn 0.416 0.538 3.256", "Sn 10.818 7.239 12.459", "Sn 12.214 0.620 6.690", "Sn 11.810 3.669 11.175", "Zn 11.135 7.763 3.012", "Zn 0.050 4.204 4.632", "Zn 7.666 9.987 3.505", "Zn 3.045 8.393 9.682", "Zn 5.112 3.632 12.337", "Zn 0.437 10.476 8.592", "Zn 0.844 6.864 8.884", "Zn 3.957 11.514 8.710", "Zn 8.034 4.387 5.334", "Zn 11.228 10.138 11.312", "Zn 10.647 3.544 7.193", "Zn 3.481 1.236 10.856", "Zn 10.492 8.420 8.742", "Zn 12.128 6.652 6.248", "Zn 5.724 1.167 0.825", "Zn 4.039 0.329 3.583", "Zn 0.523 3.957 7.799", "Zn 10.592 2.376 3.988", "Zn 2.512 9.916 3.396", "Zn 5.191 10.341 4.997", "Zn 8.454 0.130 1.900", "Zn 3.157 5.823 1.012", "Zn 10.052 11.972 4.339", "Zn 5.973 7.030 5.555", "Zn 1.234 7.667 12.135", "Zn 6.720 0.443 4.406", "Zn 6.001 6.831 12.374", "Zn 3.719 5.627 7.588", "Zn 8.437 8.556 11.495", "Zn 11.811 0.090 10.255", "Zn 5.102 9.081 7.737", "Zn 8.300 7.287 1.673", "Zn 1.328 2.708 0.239", "Zn 11.474 0.481 0.451", "Zn 9.363 7.567 5.112", "Zn 8.476 4.859 12.165", "Zn 2.038 1.153 8.333", "Zn 9.483 1.923 11.652", "Zn 11.722 9.792 5.904", "Zn 6.964 11.570 8.360", "O 5.562 0.146 8.873", "O 2.721 1.502 12.543", "O 8.572 0.383 4.931", "O 0.976 10.017 5.935", "O 11.550 5.828 11.095", "O 2.641 4.351 4.562", "O 1.361 8.767 8.530", "O 0.416 0.871 1.232", "O 8.938 5.781 9.254", "O 2.845 12.187 10.143", "O 4.599 9.742 9.520", "O 6.655 8.024 7.238", "O 2.847 8.416 4.660", "O 6.976 12.232 0.577", "O 8.473 10.275 8.194", "O 8.592 4.358 1.396", "O 0.142 11.117 10.481", "O 11.119 0.627 3.349", "O 3.484 2.125 9.151", "O 7.227 1.374 2.700", "O 10.919 11.662 6.086", "O 1.832 8.866 1.497", "O 8.063 0.948 10.811", "O 4.812 10.349 12.470", "O 3.794 6.405 2.816", "O 6.218 10.531 6.689", "O 11.260 6.145 1.455", "O 0.782 0.071 5.207", "O 1.988 6.809 10.514", "O 6.400 1.446 6.182", "O 11.341 9.999 8.044", "O 6.601 8.214 11.156", "O 6.541 6.574 1.585", "O 1.834 5.138 8.474", "O 4.292 7.573 0.459", "O 7.895 6.240 5.699", "O 8.848 6.724 12.370", "O 5.798 3.086 1.280", "O 11.995 4.690 6.320", "O 5.748 8.469 4.304", "O 8.699 3.444 6.913", "O 9.150 11.197 2.716", "O 1.417 6.778 6.172", "O 1.121 3.516 10.872", "O 10.702 1.893 6.044", "O 8.595 9.406 5.031", "O 3.394 10.296 7.117", "O 11.528 1.598 11.347", "O 6.383 4.182 4.198", "O 0.661 5.909 3.574", "O 11.495 11.136 0.450", "O 11.469 3.985 9.039", "O 11.436 4.044 3.082", "O 0.669 2.465 4.044", "O 5.330 1.729 11.601", "O 4.364 5.933 5.635", "O 4.163 9.691 2.218", "O 9.768 3.726 11.355", "O 9.531 0.478 0.295", "O 10.074 11.584 10.346", "O 11.254 0.384 8.435", "O 12.295 3.617 0.407", "O 4.400 12.598 1.615", "O 6.562 4.908 11.464", "O 8.970 10.202 12.547", "O 1.315 6.126 0.531", "O 6.354 2.640 9.012", "O 6.183 11.458 3.577", "O 3.492 0.359 7.040", "O 4.407 3.517 6.923", "O 2.434 9.261 11.416", "O 4.264 5.133 9.467", "O 11.323 8.007 5.137", "O 1.963 3.827 1.825", "O 3.528 11.401 4.550", "O 2.374 0.966 2.775", "O 12.301 8.654 12.471", "O 8.970 3.553 3.828", "O 1.113 11.296 2.859", "O 6.799 9.297 1.877", "O 9.869 8.352 1.315", "O 10.260 8.455 10.701", "O 6.438 5.391 7.894", "O 11.714 6.850 8.316", "O 3.593 4.698 12.144", "O 1.029 12.146 7.735", "O 8.480 0.196 7.987", "O 4.126 2.267 4.014", "O 1.873 11.316 0.274", "O 6.966 11.128 10.469", "O 3.692 7.645 7.803", "O 9.323 7.949 7.249", "O 0.636 2.113 7.438", "O 11.608 9.615 2.659", "O 9.420 6.611 3.338"], "greatest_shear_stress_from_being_held_cubic_GPa": 1.4}, "network_in_r²SCAN": {"percent_of_atoms_by_their_number_of_bonds": {"Ga": {"4": 40, "5": 60}, "Sn": {"4": 5, "5": 25, "6": 70}, "Zn": {"4": 68, "5": 32}, "O": {"2": 2, "3": 46, "4": 52}}, "bonds'_quartiles_Å": {"Ga–O": [1.847, 1.882, 1.953], "Sn–O": [2.015, 2.055, 2.109], "Zn–O": [1.956, 2.013, 2.08]}, "percent_of_linked_polyhedra_that_share": {"a corner": 78, "an edge": 22, "a face": 0}, "radius_of_a_cell's_widest_void_to_the_nuclei_Å": 2.5, "Bragg_strength": 0.17, "percent_of_crystal-like_atoms": 2, "mean_Bader_charges_e": {"Ga": 1.95, "Sn": 2.53, "Zn": 1.32, "O": -1.29}}, "edge_states_in_HSE06": {"highest_filled": {"atoms_that_it_is_spread_over": 6, "percent_on": {"Ga": 1, "Sn": 1, "Zn": 10, "O": 88}}, "lowest_empty": {"atoms_that_it_is_spread_over": 133, "percent_on": {"Ga": 4, "Sn": 18, "Zn": 26, "O": 52}}}, "warnings_on_these_values": ["permittivities: soft_polar_mode", "DD-PBE0's ε∞: coarse_field_mesh"], "values": {"gap, in eV": {"r²SCAN": 1.35, "TASK": 2.27, "HSE06": 2.47, "HISS": 3.39, "DD-PBE0": 3.41, "DD-RSH-CAM": 4.21}, "valence edge against a reference at the O atoms, in eV": {"r²SCAN": -10.02, "TASK": -10.5, "HSE06": -10.83, "HISS": -11.86, "DD-PBE0": -11.43, "DD-RSH-CAM": -12.23}, "conduction edge against a reference at the O atoms, in eV": {"r²SCAN": -8.66, "TASK": -8.23, "HSE06": -8.37, "HISS": -8.46, "DD-PBE0": -8.01, "DD-RSH-CAM": -8.02}, "electron's effective mass, in m₀": {"r²SCAN": 0.252, "TASK": 0.311, "HSE06": 0.275}, "optical permittivity ε∞": {"r²SCAN": 4.05, "DD-PBE0": 3.6}, "ions' part of the static permittivity": {"r²SCAN": 9.4}, "density, in g/cm³": {"r²SCAN": 5.83}, "mean Ga–O bond, in Å": {"r²SCAN": 1.912}, "mean Sn–O bond, in Å": {"r²SCAN": 2.071}, "mean Zn–O bond, in Å": {"r²SCAN": 2.03}, "mean number of bonds of Ga": {"r²SCAN": 4.6}, "mean number of bonds of Sn": {"r²SCAN": 5.65}, "mean number of bonds of Zn": {"r²SCAN": 4.33}, "mean number of bonds of O": {"r²SCAN": 3.49}}, "ageing_in_r²SCAN": {"trials": 817, "distinct_lower_forms_found,_summed_over_their_rounds": 20, "lower_forms_taken": 2, "each_cell's_fall_in_energy_eV": [0.82], "like_trials_afterwards_at_random_sites": 24, "falls_of_over_0.04_eV_in_those": []}, "note_on_the_runs": "A run of the ageing, or of its test, holds up to about 50 relaxations, of which only the longest gives the steps and atoms below. A figure in a warning there is one run's.", "run_times": ["anneals by molecular dynamics, and relaxations with a learned potential, and not DFT, 3 runs (165 atoms): 122 to 930 s each on one shared H100.", "r²SCAN relaxation of the atoms and the volume, in our DFT code, 3 runs (165 atoms): 87 to 132 s each on 16 vCPUs (Intel Xeon).", "rough r²SCAN relaxations that age the cell, in our DFT code, 274 runs (164 to 166 atoms): 109 to 2,397 s each on 8 vCPUs (AMD EPYC, Intel Xeon).", "r²SCAN relaxations of the ageing's lower forms, in our DFT code, 2 runs (165 atoms): 192 to 971 s each on 16 vCPUs (Intel Xeon).", "permittivities by perturbation theory, in r²SCAN and then DD-PBE0, in our DFT code (165 atoms): 81 s on one H100.", "single points in r²SCAN, TASK, HSE06, HISS, DD-PBE0, DD-RSH-CAM, with the search for lower states, in our DFT code (165 atoms): 210 s on one H100.", "effective masses by perturbation theory, in r²SCAN, TASK and HSE06, in our DFT code (165 atoms): 37 s on one H100.", "r²SCAN relaxations that test the cell's ageing, in our DFT code (166 atoms): 3,301 s on 16 vCPUs (AMD EPYC)."]}